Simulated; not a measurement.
{"formula": "La2(SO4)3", "space_group": "C2/c", "property": "elastic stiffness", "method": {"name": "r²SCAN, from the stresses under strains of about 1% with the atoms relaxed, at 0 K", "program": "dft", "known_error": "In our tests of r²SCAN on semiconductors and insulators without moments, the bulk modulus was typically 6% from the measured one (167 crystals), and the shear modulus 4%, mostly too high (57)."}, "notes": ["The constants are the independent ones, in Voigt's notation, with x along a and y in the plane of a and b.", "The first three moduli are a polycrystal's, as Hill's means of Reuss's and Voigt's bounds, and they give the sound speeds and the Debye temperature. The hydrostatic bulk modulus is a single crystal's, in the limit of zero pressure. The minimum conductivity is Cahill's estimate of what vibrations alone would carry in the same solid fully disordered, at high temperature, and isn't the crystal's.", "An elastically stable crystal can still have unstable vibrations.", "The remaining notes are on the crystal's structure and ground state.", "The gap in r²SCAN is typically 20 to 30% too narrow, by our tests."], "caution": "The crystal's structure or ground state is in some doubt; see the notes after the results.", "values": {"bulk_modulus_GPa": 53.7, "shear_modulus_GPa": 26.8, "young_modulus_GPa": 68.8, "poisson_ratio": 0.29, "elastically_stable": true, "elastic_constants_GPa": {"C11": 119, "C12": 40.0, "C13": 15.5, "C22": 121, "C23": 35.7, "C33": 79.4, "C44": 15.8, "C55": 31.0, "C66": 22.8, "C15": 3.7, "C25": 5.8, "C35": -10.1, "C46": -3.8}, "density_g_per_cm3": 3.74, "hydrostatic_bulk_modulus_GPa": 51.6, "bulk_modulus_bounds_GPa": [51.6, 55.8], "shear_modulus_bounds_GPa": [24.4, 29.2], "universal_anisotropy_index": 1.1, "bulk_over_shear_modulus": 2.01, "young_moduli_along_x_y_z_GPa": [106, 93.1, 64.2], "linear_compressibilities_along_x_y_z_per_TPa": [5.92, 3.17, 10.3], "longitudinal_sound_speed_km_per_s": 4.89, "transverse_sound_speed_km_per_s": 2.68, "mean_sound_speed_km_per_s": 2.98, "debye_temperature_K": 362, "minimum_lattice_thermal_conductivity_W_per_m_K": 0.95}, "measured": ["Measured: density 3.6 g/cm³ (288 K).", "Measured: density 3.6 g/cm³ (given as specific gravity)."], "structure": {"cell": {"a": 21.869, "b": 6.804, "c": 7.08, "beta": 107.32}, "sites": [["La", "8f", 0.1316, 0.1497, 0.1309], ["S", "4e", 0, 0.1637, 0.25], ["S", "8f", 0.1837, 0.3131, 0.6792], ["O", "8f", 0.0218, 0.2818, 0.1092], ["O", "8f", 0.0554, 0.0353, 0.3526], ["O", "8f", 0.1482, 0.4978, 0.6266], ["O", "8f", 0.1532, 0.1897, 0.8024], ["O", "8f", 0.1776, 0.193, 0.4997], ["O", "8f", 0.2494, 0.1505, 0.2117]], "relaxed_in": "r²SCAN", "starting_structure": "a guess, made by putting other elements into another crystal's structure, and relaxing or resizing it with learned potentials"}, "ground_state": {"method": "r²SCAN", "program": "dft", "energy_above_hull_meV_per_atom": 0, "magnetic_order": "none"}, "notes_on_the_results": {"notes": ["The remaining notes are on the crystal's structure and ground state.", "Learned potentials relaxed some other structures of this formula and put them higher, and DFT didn't calculate them, so one may still be lower."]}, "run_times": {"this_property": ["r²SCAN relaxation in a fixed cell for the elastic constants, 9 runs (34 atoms, 36 k-points): from 21 s (4 steps) to 42 s (7 steps) on 16 vCPUs (AMD EPYC), summing to 4.8 min."]}}